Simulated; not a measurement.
{"formula": "Ra2LuReO6", "space_group": "Fm-3m", "property": "orbital make-up of the electronic states", "method": {"name": "r²SCAN, with Löwdin's projections of the states", "program": "our DFT code", "known_error": "In our tests on 61 crystals, our DFT code and VASP agreed within 0.05 eV on a centre and 1 point on a share nine times in ten, but another choice of orbitals often changes a share by 10 to 60% of itself, and typically moves a centre by 0.1 eV, or by 0.3 for an early metal's d and 0.7 for a metal's p."}, "notes": ["Our DFT code projects the states on free atoms' orbitals, made orthogonal by Löwdin's method, and our own script averages over energy, so counts and shares are approximate.", "A shell's centre is the mean energy of the middle 80% of its filled states, over all its element's atoms, and its marks are the means around their 10% and 90% points. Its count includes its share of the bonds, so a formally empty shell has one too.", "What a shell has below the lowest energy that is counted, as in the 2s bands of N, O and F, is left out, so its count can be short.", "Energies are from the Fermi level, and states are counted down to −12 eV. A shell may have gaps between its marks, so its centre is a mean and needn't be a level. Weight in a distant band can pull a mark far out, and the centre too.", "Densities of states are of both spins, and are converged to about 5%, except beside narrow peaks and in dips. Those at the Fermi level are averaged over about 0.1 eV, so beside a steep edge they take in its tail.", "The rest of the states lies in shells that aren't named, such as most elements' outer s, or in no orbital, as between the atoms. Most metals' empty p shells aren't projected on, so their neighbours' counts and shares take in part of that weight.", "The empty d shell of Ra is projected on for the shares, and not for the counts.", "The d shells of Ra and Lu are wide enough to take in part of the neighbours' states, so their weight in the filled states and at the Fermi level can be too high.", "r²SCAN puts Lu's filled 4f levels too high, so their centre is too shallow.", "These states are calculated without spin–orbit coupling, which would split Lu 4f and Re 5d.", "The remaining notes are on the crystal's structure and ground state.", "Nearly all the compounds of Ra from which the hull is built are copies of like elements' compounds, so a missing competing phase is likelier than usual.", "Without a U, r²SCAN can turn an insulating oxide or halide with moments into a metal.", "The magnetic orders were compared without spin–orbit coupling, which is strong on Re, and can change which is lowest.", "r²SCAN can give a metal moments that are too large, or that the real one lacks, and can choose the wrong order."], "caution": "The crystal's structure or ground state is in some doubt; see the notes after the results.", "values": {"filled_shells": {"Lu 5d": {"electrons_per_atom": 1.4, "centre_eV": -4.88, "lower_mark_eV": -9.5, "upper_mark_eV": -1.9}, "Lu 4f": {"electrons_per_atom": 14.0, "centre_eV": -3.94, "lower_mark_eV": -4.3, "upper_mark_eV": -3.3}, "Re 5d": {"electrons_per_atom": 4.4, "centre_eV": -4.71, "lower_mark_eV": -6.9, "upper_mark_eV": -0.1}, "O 2p": {"electrons_per_atom": 5.1, "centre_eV": -4.21, "lower_mark_eV": -6.6, "upper_mark_eV": -2.6}}, "states_at_the_fermi_level_per_eV_per_atom": 0.43, "mean_states_per_eV_per_atom_in_ranges_from_the_fermi_level": {"−1.5 to 0 eV": 0.13, "−0.3 to 0 eV": 0.58, "0 to 0.3 eV": 0.17, "0 to 1.5 eV": 0.13}, "shares_at_the_fermi_level_percent": {"Re 5d": 56, "O 2p": 34, "Ra 6d": 4, "Lu 5d": 3, "the rest": 3}, "states_at_the_fermi_level_per_eV_per_atom_of_its_element": {"Ra 6d": 0.078, "Lu 5d": 0.15, "Lu 4f": 0.015, "Re 5d": 2.41, "O 2p": 0.25}}, "structure": {"cell": {"a": 8.401}, "sites": [["Ra", "8c", 0.25, 0.25, 0.25], ["Lu", "4a", 0, 0, 0], ["Re", "4b", 0.5, 0.5, 0.5], ["O", "24e", 0.2639, 0, 0]], "relaxed_in": "r²SCAN", "starting_structure": "a guess, made by putting other elements into another crystal's structure, with its cell estimated from like compounds, by learned potentials and a fit to DFT's volumes"}, "ground_state": {"method": "r²SCAN", "program": "our DFT code", "energy_above_hull_meV_per_atom": 0, "magnetic_order": "antiferromagnetic", "kind_of_order_is_decided_in_this_method": false}, "notes_on_the_results": {"notes": ["Within 1.5 eV of the Fermi level the density of states, per eV and atom and averaged over about 0.1 eV, is highest (0.83) at the upper end of that range. Unaveraged, it is under 0.002, as in a gap or a very light band, from about −2.32 to −0.52 eV.", "The remaining notes are on the crystal's structure and ground state.", "The magnetic order is undecided, since the lowest states are too close to rank with confidence.", "The Re ions lie on a symmetry axis and, by a rough count from the net moment, may have their d level partly filled. Uniform strains that split it led to no clearly lower state, but no run started from a Jahn–Teller distortion that alternates from ion to ion. So r²SCAN could have missed a gap that needs such a distortion, or an order of the orbitals or charges.", "In its magnetic order, a distortion strains the crystal by up to 0.8% and shifts atoms by up to 0.02 Å, which is averaged out in the structure that is given.", "Spin–orbit coupling takes the ground state's density of states at the Fermi level from 0.43 to 0.34 per eV per atom."]}, "run_times": {"this_property": ["Our DFT code, r²SCAN single point with density of states, 2 runs (20 atoms, 180 k-points, 968-point k-mesh for the density of states, spin-polarised): 1.9 to 2.2 min each on 16 vCPUs (Intel Xeon).", "Of these, the runs added for the analysis of the shells (methods run: r²SCAN) used 30 vCPU-minutes.", "Of these, the runs added for the analysis of the Fermi level (methods run: r²SCAN) used 35 vCPU-minutes.", "A calculation may also rest on runs that weren't added for it."]}}